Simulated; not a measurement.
{"formula": "YAg(SO4)2", "space_group": "P2_1/m", "property": "infrared spectrum", "method": {"name": "r²SCAN, from the harmonic vibrations at Γ and the Born charges", "program": "dft", "known_error": "In our tests of r²SCAN on 200 measured infrared and Raman lines of 41 crystals, half of the frequencies were within 1.6% and nine in ten within 7%, soft ones worst, but no intensity was compared with a measurement."}, "notes": ["By symmetry, the optical modes are 22Ag + 14Bg, seen in Raman spectra alone; and 13Au + 20Bu, seen in infrared spectra alone.", "Only a few kinds of bond are examined in naming a mode's motion, so it may also stretch others.", "The lines are at their harmonic, transverse frequencies. Stability away from Γ wasn't calculated. Intensities are areas, averaged over directions and for a mole of the formula as it's written. A relative one has the largest as 100, and is null where symmetry forbids the line. Brackets give the direction of the field that is absorbed. Only the main shares of the kinetic energy are given.", "The remaining notes are on the crystal's structure and ground state.", "r²SCAN puts Cu's and Ag's filled d levels too high, so such a compound's gap is typically 0.8 to 1.5 eV too narrow, and can close."], "structure": {"cell": {"a": 4.712, "b": 6.862, "c": 9.926, "beta": 95.3}, "sites": [["Ag", "2e", 0.1595, 0.25, 0.36], ["Y", "2e", 0.1576, 0.25, 0.8305], ["S", "2e", 0.631, 0.25, 0.0721], ["S", "2e", 0.6834, 0.25, 0.6061], ["O", "2e", 0.3157, 0.25, 0.0612], ["O", "2e", 0.3839, 0.25, 0.6395], ["O", "2e", 0.6911, 0.25, 0.4602], ["O", "2e", 0.7108, 0.25, 0.9291], ["O", "4f", 0.1623, 0.5803, 0.3263], ["O", "4f", 0.2547, 0.5759, 0.8562]], "relaxed_in": "r²SCAN", "starting_structure": "a guess, made by putting other elements into another crystal's structure, and relaxing or resizing it with learned potentials"}, "values": {"infrared_active_lines": 33, "strongest_line_cm-1": 1173, "its_intensity_km_per_mol": 1485, "total_intensity_km_per_mol": 7835, "highest_polar_longitudinal_frequency_cm-1": 1280, "lines": [{"frequency_cm-1": 35, "symmetry": "Ag", "relative_intensity": null, "raman_active": true, "kinetic_energy": "Ag 82%"}, {"frequency_cm-1": 51, "symmetry": "Bg", "relative_intensity": null, "raman_active": true, "kinetic_energy": "O 46%, Ag 37%, S 16%"}, {"frequency_cm-1": 53, "symmetry": "Bu (⊥ b)", "relative_intensity": 2, "raman_active": false, "kinetic_energy": "Ag 70%, O 16%"}, {"frequency_cm-1": 55, "symmetry": "Ag", "relative_intensity": null, "raman_active": true, "kinetic_energy": "Ag 95%"}, {"frequency_cm-1": 68, "symmetry": "Bu (⊥ b)", "relative_intensity": 2, "raman_active": false, "kinetic_energy": "Ag 71%, O 15%"}, {"frequency_cm-1": 71, "symmetry": "Au (∥ b)", "relative_intensity": 0, "raman_active": false, "kinetic_energy": "O 55%, S 19%, Y 16%"}, {"frequency_cm-1": 71, "symmetry": "Bg", "relative_intensity": null, "raman_active": true, "kinetic_energy": "O 57%, Y 24%, Ag 18%", "motion": "turns SO₄ groups"}, {"frequency_cm-1": 77, "symmetry": "Ag", "relative_intensity": null, "raman_active": true, "kinetic_energy": "O 45%, Y 20%, S 19%", "motion": "shifts SO₄ groups"}, {"frequency_cm-1": 107, "symmetry": "Au (∥ b)", "relative_intensity": 0, "raman_active": false, "kinetic_energy": "O 69%, Ag 24%", "motion": "turns SO₄ groups"}, {"frequency_cm-1": 113, "symmetry": "Ag", "relative_intensity": null, "raman_active": true, "kinetic_energy": "O 48%, Y 27%, S 21%", "motion": "shifts SO₄ groups"}, {"frequency_cm-1": 114, "symmetry": "Bg", "relative_intensity": null, "raman_active": true, "kinetic_energy": "O 72%, Ag 16%", "motion": "turns SO₄ groups"}, {"frequency_cm-1": 123, "symmetry": "Bu (⊥ b)", "relative_intensity": 0, "raman_active": false, "kinetic_energy": "O 69%, S 28%", "motion": "shifts SO₄ groups"}, {"frequency_cm-1": 124, "symmetry": "Ag", "relative_intensity": null, "raman_active": true, "kinetic_energy": "O 67%, Y 23%"}, {"frequency_cm-1": 126, "symmetry": "Au (∥ b)", "relative_intensity": 2, "raman_active": false, "kinetic_energy": "O 72%, Ag 24%", "motion": "turns SO₄ groups"}, {"frequency_cm-1": 141, "symmetry": "Ag", "relative_intensity": null, "raman_active": true, "kinetic_energy": "O 61%, S 20%, Y 18%", "motion": "shifts SO₄ groups"}, {"frequency_cm-1": 143, "symmetry": "Bg", "relative_intensity": null, "raman_active": true, "kinetic_energy": "O 52%, Y 26%, S 18%"}, {"frequency_cm-1": 154, "symmetry": "Bg", "relative_intensity": null, "raman_active": true, "kinetic_energy": "O 91%", "motion": "turns SO₄ groups"}, {"frequency_cm-1": 156, "symmetry": "Au (∥ b)", "relative_intensity": 2, "raman_active": false, "kinetic_energy": "O 92%", "motion": "turns SO₄ groups"}, {"frequency_cm-1": 157, "symmetry": "Ag", "relative_intensity": null, "raman_active": true, "kinetic_energy": "O 69%, Y 17%"}, {"frequency_cm-1": 160, "symmetry": "Bu (⊥ b)", "relative_intensity": 7, "raman_active": false, "kinetic_energy": "O 56%, Y 34%"}, {"frequency_cm-1": 160, "symmetry": "Bg", "relative_intensity": null, "raman_active": true, "kinetic_energy": "O 81%", "motion": "turns SO₄ groups"}, {"frequency_cm-1": 174, "symmetry": "Bu (⊥ b)", "relative_intensity": 0, "raman_active": false, "kinetic_energy": "O 75%"}, {"frequency_cm-1": 196, "symmetry": "Au (∥ b)", "relative_intensity": 0, "raman_active": false, "kinetic_energy": "O 86%", "motion": "turns SO₄ groups"}, {"frequency_cm-1": 210, "symmetry": "Bu (⊥ b)", "relative_intensity": 21, "raman_active": false, "kinetic_energy": "O 55%, Y 33%", "motion": "stretches Ag–O and Y–O"}, {"frequency_cm-1": 217, "symmetry": "Ag", "relative_intensity": null, "raman_active": true, "kinetic_energy": "O 58%, Y 27%", "motion": "stretches Ag–O and Y–O"}, {"frequency_cm-1": 233, "symmetry": "Ag", "relative_intensity": null, "raman_active": true, "kinetic_energy": "O 80%, S 20%"}, {"frequency_cm-1": 233, "symmetry": "Au (∥ b)", "relative_intensity": 15, "raman_active": false, "kinetic_energy": "O 52%, Y 41%", "motion": "stretches Y–O"}, {"frequency_cm-1": 242, "symmetry": "Bu (⊥ b)", "relative_intensity": 3, "raman_active": false, "kinetic_energy": "O 76%, S 17%"}, {"frequency_cm-1": 247, "symmetry": "Bg", "relative_intensity": null, "raman_active": true, "kinetic_energy": "O 57%, Y 29%", "motion": "stretches Y–O"}, {"frequency_cm-1": 281, "symmetry": "Bu (⊥ b)", "relative_intensity": 20, "raman_active": false, "kinetic_energy": "Y 48%, O 45%", "motion": "stretches Y–O"}, {"frequency_cm-1": 296, "symmetry": "Bg", "relative_intensity": null, "raman_active": true, "kinetic_energy": "O 76%", "motion": "turns SO₄ groups"}, {"frequency_cm-1": 298, "symmetry": "Ag", "relative_intensity": null, "raman_active": true, "kinetic_energy": "Y 57%, O 32%", "motion": "stretches Y–O"}, {"frequency_cm-1": 298, "symmetry": "Au (∥ b)", "relative_intensity": 5, "raman_active": false, "kinetic_energy": "O 77%", "motion": "turns SO₄ groups"}, {"frequency_cm-1": 398, "symmetry": "Au (∥ b)", "relative_intensity": 0, "raman_active": false, "kinetic_energy": "O 100%", "motion": "bends SO₄ groups"}, {"frequency_cm-1": 399, "symmetry": "Bg", "relative_intensity": null, "raman_active": true, "kinetic_energy": "O 99%", "motion": "bends SO₄ groups"}, {"frequency_cm-1": 404, "symmetry": "Bg", "relative_intensity": null, "raman_active": true, "kinetic_energy": "O 100%", "motion": "bends SO₄ groups"}, {"frequency_cm-1": 422, "symmetry": "Au (∥ b)", "relative_intensity": 0, "raman_active": false, "kinetic_energy": "O 100%", "motion": "bends SO₄ groups"}, {"frequency_cm-1": 465, "symmetry": "Ag", "relative_intensity": null, "raman_active": true, "kinetic_energy": "O 98%", "motion": "bends SO₄ groups"}, {"frequency_cm-1": 483, "symmetry": "Bu (⊥ b)", "relative_intensity": 1, "raman_active": false, "kinetic_energy": "O 98%", "motion": "bends SO₄ groups"}, {"frequency_cm-1": 505, "symmetry": "Ag", "relative_intensity": null, "raman_active": true, "kinetic_energy": "O 98%", "motion": "bends SO₄ groups"}, {"frequency_cm-1": 513, "symmetry": "Bu (⊥ b)", "relative_intensity": 2, "raman_active": false, "kinetic_energy": "O 99%", "motion": "bends SO₄ groups"}, {"frequency_cm-1": 579, "symmetry": "Au (∥ b)", "relative_intensity": 6, "raman_active": false, "kinetic_energy": "O 71%, S 28%", "motion": "bends SO₄ groups"}, {"frequency_cm-1": 580, "symmetry": "Bu (⊥ b)", "relative_intensity": 6, "raman_active": false, "kinetic_energy": "O 75%, S 24%", "motion": "bends SO₄ groups"}, {"frequency_cm-1": 582, "symmetry": "Ag", "relative_intensity": null, "raman_active": true, "kinetic_energy": "O 76%, S 24%", "motion": "bends SO₄ groups"}, {"frequency_cm-1": 590, "symmetry": "Au (∥ b)", "relative_intensity": 2, "raman_active": false, "kinetic_energy": "O 77%, S 22%", "motion": "bends SO₄ groups"}, {"frequency_cm-1": 593, "symmetry": "Bu (⊥ b)", "relative_intensity": 5, "raman_active": false, "kinetic_energy": "O 76%, S 24%", "motion": "bends SO₄ groups"}, {"frequency_cm-1": 594, "symmetry": "Ag", "relative_intensity": null, "raman_active": true, "kinetic_energy": "O 76%, S 24%", "motion": "bends SO₄ groups"}, {"frequency_cm-1": 595, "symmetry": "Bg", "relative_intensity": null, "raman_active": true, "kinetic_energy": "O 80%, S 20%", "motion": "bends SO₄ groups"}, {"frequency_cm-1": 612, "symmetry": "Bg", "relative_intensity": null, "raman_active": true, "kinetic_energy": "O 76%, S 23%", "motion": "bends SO₄ groups"}, {"frequency_cm-1": 652, "symmetry": "Bu (⊥ b)", "relative_intensity": 16, "raman_active": false, "kinetic_energy": "O 76%, S 24%", "motion": "bends SO₄ groups"}, {"frequency_cm-1": 654, "symmetry": "Ag", "relative_intensity": null, "raman_active": true, "kinetic_energy": "O 74%, S 26%", "motion": "bends SO₄ groups"}, {"frequency_cm-1": 670, "symmetry": "Bu (⊥ b)", "relative_intensity": 11, "raman_active": false, "kinetic_energy": "O 77%, S 23%", "motion": "bends SO₄ groups"}, {"frequency_cm-1": 680, "symmetry": "Ag", "relative_intensity": null, "raman_active": true, "kinetic_energy": "O 78%, S 22%", "motion": "bends SO₄ groups"}, {"frequency_cm-1": 985, "symmetry": "Bu (⊥ b)", "relative_intensity": 7, "raman_active": false, "kinetic_energy": "O 97%", "motion": "stretches S–O symmetrically"}, {"frequency_cm-1": 986, "symmetry": "Ag", "relative_intensity": null, "raman_active": true, "kinetic_energy": "O 97%", "motion": "stretches S–O symmetrically"}, {"frequency_cm-1": 1003, "symmetry": "Ag", "relative_intensity": null, "raman_active": true, "kinetic_energy": "O 87%", "motion": "stretches S–O"}, {"frequency_cm-1": 1008, "symmetry": "Bu (⊥ b)", "relative_intensity": 12, "raman_active": false, "kinetic_energy": "O 94%", "motion": "stretches S–O"}, {"frequency_cm-1": 1030, "symmetry": "Au (∥ b)", "relative_intensity": 76, "raman_active": false, "kinetic_energy": "O 58%, S 42%", "motion": "stretches S–O antisymmetrically"}, {"frequency_cm-1": 1037, "symmetry": "Bg", "relative_intensity": null, "raman_active": true, "kinetic_energy": "O 57%, S 43%", "motion": "stretches S–O antisymmetrically"}, {"frequency_cm-1": 1057, "symmetry": "Ag", "relative_intensity": null, "raman_active": true, "kinetic_energy": "O 67%, S 33%", "motion": "stretches S–O antisymmetrically"}, {"frequency_cm-1": 1075, "symmetry": "Bu (⊥ b)", "relative_intensity": 47, "raman_active": false, "kinetic_energy": "O 60%, S 40%", "motion": "stretches S–O antisymmetrically"}, {"frequency_cm-1": 1086, "symmetry": "Ag", "relative_intensity": null, "raman_active": true, "kinetic_energy": "O 61%, S 39%", "motion": "stretches S–O antisymmetrically"}, {"frequency_cm-1": 1090, "symmetry": "Bu (⊥ b)", "relative_intensity": 70, "raman_active": false, "kinetic_energy": "O 60%, S 40%", "motion": "stretches S–O antisymmetrically"}, {"frequency_cm-1": 1129, "symmetry": "Ag", "relative_intensity": null, "raman_active": true, "kinetic_energy": "O 61%, S 38%", "motion": "stretches S–O antisymmetrically"}, {"frequency_cm-1": 1143, "symmetry": "Au (∥ b)", "relative_intensity": 73, "raman_active": false, "kinetic_energy": "O 57%, S 43%", "motion": "stretches S–O antisymmetrically"}, {"frequency_cm-1": 1161, "symmetry": "Bg", "relative_intensity": null, "raman_active": true, "kinetic_energy": "O 55%, S 45%", "motion": "stretches S–O antisymmetrically"}, {"frequency_cm-1": 1173, "symmetry": "Bu (⊥ b)", "relative_intensity": 100, "raman_active": false, "kinetic_energy": "O 60%, S 40%", "motion": "stretches S–O antisymmetrically"}, {"frequency_cm-1": 1199, "symmetry": "Ag", "relative_intensity": null, "raman_active": true, "kinetic_energy": "O 56%, S 44%", "motion": "stretches S–O antisymmetrically"}, {"frequency_cm-1": 1262, "symmetry": "Bu (⊥ b)", "relative_intensity": 12, "raman_active": false, "kinetic_energy": "O 55%, S 45%", "motion": "stretches S–O antisymmetrically"}]}, "ground_state": {"method": "r²SCAN", "program": "dft", "energy_above_hull_meV_per_atom": 0, "magnetic_order": "none"}, "notes_on_the_results": {"notes": ["The Born charges, as means over directions and each element's atoms, are 1.39 for Ag, 3.97 for Y, 3.75 for S and −1.61 for O. A line's dipole needn't follow from the mean Born charges, since their principal values run from −3.13 to −0.78 for O."]}, "run_times": {"this_property": ["r²SCAN DFPT Γ-point phonons, permittivity and Born charges with their ground state (24 atoms, 30 k-points, further k-points of its own for the field's response): 73 s on 16 vCPUs (Intel Xeon)."]}}